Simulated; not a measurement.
{"series": "Pairs of Ca on a site of Hf with a defect on a site of O in monoclinic HfO2, at the charge 0", "what_changes": "the partner", "about": "These values are gathered from the members' own records, and the series may have further members that aren't given here. A pair of members is compared in the methods that have both. The methods disagree on it if two put it in opposite orders, each by more than any stated margin, and it's otherwise too close to tell if one is within that margin. Signs are counted likewise. A percentage is null where the mean size is within the margin. Agreement between methods doesn't show that they're right.", "quantities": [{"quantity": "the relaxation volume, in Å³", "methods_and_checks": ["Plane-wave PAW DFT, from supercells' stresses, with each method on its own lattice. Against measurements, and as a share of their mean size, HSE06 missed the volumes of 12 dopants in Si, Ge, GaAs and diamond by 20% on average, the pressure shifts of 16 levels in Si, Ge, GaAs and InP by 19%, and the traceless dipoles of 6 defects in Si and diamond by 26%, with every clear sign right. Most of those levels' shifts are largely the band's own. No other host was checked, and so no oxide or nitride."], "members": [{"member": "C on a site of O", "HSE06": 9.8, "DD-r²SCAN": 11.4, "r²SCAN": 11.3}, {"member": "N on a site of O", "HSE06": 6.4, "DD-r²SCAN": 6.9, "r²SCAN": 7.0}, {"member": "S on a site of O", "HSE06": 16.0, "DD-r²SCAN": 18.4, "r²SCAN": 18.2}, {"member": "a vacancy of O", "HSE06": 5.3, "DD-r²SCAN": 5.7, "r²SCAN": 5.6}], "agreement": {"margin": 0.7, "all methods": {"on_each_member's_sign": {"agree": 4, "disagree": 0}, "on_each_pair's_order": {"agree": 6, "disagree": 0}}, "DD-r²SCAN against HSE06": {"on_each_member's_sign": {"agree": 4, "disagree": 0}, "on_each_pair's_order": {"agree": 6, "disagree": 0}, "mean_difference": 1.22, "mean_absolute_difference_as_percent_of_the_mean_size": 13.1, "mean_absolute_difference_in_changes_between_members_as_percent_of_their_mean_size": 20.0}, "r²SCAN against HSE06": {"on_each_member's_sign": {"agree": 4, "disagree": 0}, "on_each_pair's_order": {"agree": 6, "disagree": 0}, "mean_difference": 1.15, "mean_absolute_difference_as_percent_of_the_mean_size": 12.3, "mean_absolute_difference_in_changes_between_members_as_percent_of_their_mean_size": 18.6}}}]}